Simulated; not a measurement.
{"series": "Crystals of B and P", "what_changes": "the composition, and with it the structure", "about": "These values are gathered from the members' own records, and the series may have further members that aren't given here. A pair of members is compared in the methods that have both. The methods disagree on it if two put it in opposite orders, each by more than any stated margin, and it's otherwise too close to tell if one is within that margin. Signs are counted likewise. A percentage is null where the mean size is within the margin. Agreement between methods doesn't show that they're right.", "quantities": [{"quantity": "the static energy of formation from the elements, in eV an atom", "methods_and_checks": ["Plane-wave PAW DFT, with no Hubbard U or spin–orbit coupling. rev-vdW-DF2 made the structures, and the other functionals are single points on those. Each energy had a search for lower electronic states, and is extrapolated to no smearing. optB88-vdW is close kin to rev-vdW-DF2, so their agreement shows little, and RPBE has no dispersion, which leaves layered and molecular crystals strained or unbound. B is counted from α-boron. P is counted from black phosphorus. This sort of solid hasn't been checked against measurements here."], "members": [{"member": "B6P in R-3m (166)", "rev-vdW-DF2": -0.297, "r²SCAN+rVV10": -0.326, "optB88-vdW": -0.307, "RPBE": -0.297}, {"member": "BP in F-43m (216)", "rev-vdW-DF2": -0.445, "r²SCAN+rVV10": -0.495, "optB88-vdW": -0.454, "RPBE": -0.424}], "agreement": {"margin": 0.01, "all methods": {"on_each_member's_sign": {"agree": 2, "disagree": 0}, "on_each_pair's_order": {"agree": 1, "disagree": 0}}, "r²SCAN+rVV10 against rev-vdW-DF2": {"on_each_member's_sign": {"agree": 2, "disagree": 0}, "on_each_pair's_order": {"agree": 1, "disagree": 0}, "mean_difference": -0.0395, "mean_absolute_difference_as_percent_of_the_mean_size": 10.6, "mean_absolute_difference_in_changes_between_members_as_percent_of_their_mean_size": 14.2}, "optB88-vdW against rev-vdW-DF2": {"on_each_member's_sign": {"agree": 2, "disagree": 0}, "on_each_pair's_order": {"agree": 1, "disagree": 0}, "mean_difference": -0.0095, "mean_absolute_difference_as_percent_of_the_mean_size": 2.6, "mean_absolute_difference_in_changes_between_members_as_percent_of_their_mean_size": 0.7}, "RPBE against rev-vdW-DF2": {"on_each_member's_sign": {"agree": 2, "disagree": 0}, "on_each_pair's_order": {"agree": 1, "disagree": 0}, "mean_difference": 0.0105, "mean_absolute_difference_as_percent_of_the_mean_size": 2.8, "mean_absolute_difference_in_changes_between_members_as_percent_of_their_mean_size": 14.2}}}]}